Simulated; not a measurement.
{"series": "added HBr (14/3 for each (1×1) cell), on bare (-111) faces of the class: oxide", "what_changes": "the material, and with it the slab's cell and thickness", "about": "These values are gathered from the members' own records, and the series may have further members that aren't given here. A pair of members is compared in the methods that have both. The methods disagree on it if two put it in opposite orders, each by more than any stated margin, and it's otherwise too close to tell if one is within that margin. Signs are counted likewise. A percentage is null where the mean size is within the margin. Agreement between methods doesn't show that they're right.", "quantities": [{"quantity": "the mean energy of HBr(g) → HBr(surface, split or whole), in eV", "methods_and_checks": ["r²SCAN+rVV10, on the lowest structures that a search on learned potentials and DFT's relaxations found. A mean or a change counts from the starting surface. RPBE, rev-vdW-DF2 and HSE06 are single points on the r²SCAN+rVV10 structures and lattice, and of those only rev-vdW-DF2 has dispersion. The cell keeps the untreated lattice, so a modified layer can be strained. Energies have no zero-point, thermal or spin–orbit terms, and none is a barrier. These values haven't been checked against measurements."], "members": [{"member": "bare monoclinic HfO₂(-111), at 10.7 per nm²", "note": "Back bonds broken in the cell: 6. Added atoms that lie beneath a neighbour, other than H on N, O or a halogen: 0. Still whole: 6 of the 14 HBr. New bonds among the surface's own atoms: 3 Hf–O. Formed, and still on the surface: 3 H₂O (3 bonded to an atom of the surface).", "r²SCAN+rVV10": -1.05, "RPBE": -0.36, "rev-vdW-DF2": -0.89, "HSE06": -0.75}, {"member": "bare monoclinic ZrO₂(-111), at 10.5 per nm²", "note": "Back bonds broken in the cell: 6. Added atoms that lie beneath a neighbour, other than H on N, O or a halogen: 0. Still whole: 5 of the 14 HBr. New bonds among the surface's own atoms: 3 Zr–O. Formed, and still on the surface: 3 H₂O (3 bonded to an atom of the surface).", "r²SCAN+rVV10": -1.05, "RPBE": -0.32, "rev-vdW-DF2": -0.89, "HSE06": -0.75}], "agreement": {"margin": 0.03, "all methods": {"on_each_member's_sign": {"agree": 2, "disagree": 0}, "on_each_pair's_order": {"agree": 0, "disagree": 0, "too_close_to_tell": 1}}, "RPBE against r²SCAN+rVV10": {"on_each_member's_sign": {"agree": 2, "disagree": 0}, "on_each_pair's_order": {"agree": 0, "disagree": 0, "too_close_to_tell": 1}, "mean_difference": 0.71, "mean_absolute_difference_as_percent_of_the_mean_size": 67.6, "mean_absolute_difference_in_changes_between_members_as_percent_of_their_mean_size": null}, "rev-vdW-DF2 against r²SCAN+rVV10": {"on_each_member's_sign": {"agree": 2, "disagree": 0}, "on_each_pair's_order": {"agree": 0, "disagree": 0, "too_close_to_tell": 1}, "mean_difference": 0.16, "mean_absolute_difference_as_percent_of_the_mean_size": 15.2, "mean_absolute_difference_in_changes_between_members_as_percent_of_their_mean_size": null}, "HSE06 against r²SCAN+rVV10": {"on_each_member's_sign": {"agree": 2, "disagree": 0}, "on_each_pair's_order": {"agree": 0, "disagree": 0, "too_close_to_tell": 1}, "mean_difference": 0.3, "mean_absolute_difference_as_percent_of_the_mean_size": 28.6, "mean_absolute_difference_in_changes_between_members_as_percent_of_their_mean_size": null}}}, {"quantity": "the rise of the vacuum level over the slab's inside, in eV", "methods_and_checks": ["r²SCAN+rVV10, on the lowest structures that a search on learned potentials and DFT's relaxations found. A mean or a change counts from the starting surface. RPBE, rev-vdW-DF2 and HSE06 are single points on the r²SCAN+rVV10 structures and lattice, and of those only rev-vdW-DF2 has dispersion. The cell keeps the untreated lattice, so a modified layer can be strained. Energies have no zero-point, thermal or spin–orbit terms, and none is a barrier. These values haven't been checked against measurements. A rebuilt layer's shift of levels depends on the structure that its search ended in, which all the methods share. In 76 such layers a second search moved it by a mean 22% (0.24 eV) in r²SCAN+rVV10, and by up to 2 eV, with a change of sign. It moved 78 plain overlayers' shifts by a mean 4%, and seven of those by 0.05 to 0.5 eV."], "members": [{"member": "bare monoclinic HfO₂(-111), at 10.7 per nm²", "rev-vdW-DF2": 1.13, "HSE06": 1.35}, {"member": "bare monoclinic ZrO₂(-111), at 10.5 per nm²", "RPBE": 1.99, "rev-vdW-DF2": 1.81, "HSE06": 2.09}]}]}